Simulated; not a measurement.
{"formula": "La5Si2C2", "space_group": "Pbam", "property": "plasma frequency and Fermi velocity", "method": {"name": "r²SCAN", "program": "The DFT code and BoltzTraP2 26.3.1", "known_error": "In our tests on 28 metals, its plasma frequencies missed the measured ones by 13% in the median and were mostly too high, most of all in the magnets Fe and FeSn, at 1.7 and 2.6 times the measured."}, "notes": ["BoltzTraP2 interpolated the bands from 2430 irreducible k-points. The sums over the Fermi surface are at 300 K, without spin–orbit coupling. The plasma frequency is Drude's, unscreened. All electrons are taken to have one mean free path λ, which isn't calculated. Correlations that make electrons heavier are left out.", "These are the figures of the magnetic order that is given, and can change much with that order.", "The remaining notes are on the crystal's structure and ground state.", "r²SCAN can give a metal moments that are too large, or that the real one lacks, and can choose the wrong order."], "caution": "Some of these results are doubtful; see the notes after them.", "structure": {"cell": {"a": 8.196, "b": 12.954, "c": 4.314}, "sites": [["La", "2a", 0, 0, 0], ["La", "4g", 0.1785, 0.2883, 0], ["La", "4h", 0.1655, 0.5625, 0.5], ["Si", "4h", 0.0399, 0.8286, 0.5], ["C", "4g", 0.0425, 0.4542, 0]], "relaxed_in": "r²SCAN", "starting_structure": "a guess, made by putting other elements into another crystal's structure, and relaxing or resizing it with learned potentials"}, "values": {"plasma_frequency_eV": 1.0, "rms_fermi_velocity_1e5_m_per_s": 2.61, "resistivity_times_mean_free_path_1e-16_ohm_m2": 136, "lowest_plasma_frequency_eV": 0.87, "highest_plasma_frequency_eV": 1.07, "resistivity_times_mean_free_path_along_best_axis_1e-16_ohm_m2": 121, "resistivity_times_mean_free_path_along_worst_axis_1e-16_ohm_m2": 170}, "ground_state": {"method": "r²SCAN", "program": "dft", "energy_above_hull_meV_per_atom": 0, "magnetic_order": "antiferromagnetic"}, "notes_on_the_results": {"notes": ["The plasma frequency is 1.07 eV along a, 1.04 along c and 0.87 along b, with a root mean square of 1.00. On their own k-mesh, these sums have 0.14 states per eV and atom at the Fermi level.", "The resistivity times λ is 121 × 10⁻¹⁶ Ω m² along a, 125 along c and 170 along b, with a harmonic mean of 136.", "In this method it has few carriers, whose number rests on a slight overlap of the bands, so these figures are only rough."]}, "run_times": {"this_property": ["r²SCAN single point with band energies, 13 runs (18 atoms, 210 k-points, spin-polarised): from 51 s (bands at 50 k-points) to 2.4 min (bands at 607 k-points) on 16 vCPUs (AMD EPYC), summing to 24 min.", "BoltzTraP2, band interpolation and Boltzmann transport, 5 runs (18 atoms): from 3 s (18 bands, 50 irreducible k-points) to 43 s (20 bands, 2,430 irreducible k-points) on 4 vCPUs (AMD EPYC), summing to 63 s.", "Together these used 6.4 vCPU-hours."]}}